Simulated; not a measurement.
{"series": "Adsorption of compounds of Co on Si₀.₅Ge₀.₅(100)-(2×1), with one H on each dimer atom", "what_changes": "the ligands", "about": "These values are gathered from the members' own records, and the series may have further members that aren't given here. A pair of members is compared in the methods that have both. The methods disagree on it if two put it in opposite orders, each by more than any stated margin, and it's otherwise too close to tell if one is within that margin. Signs are counted likewise. A percentage is null where the mean size is within the margin. Agreement between methods doesn't show that they're right.", "quantities": [{"quantity": "adsorption energy, in eV", "methods_and_checks": ["Plane-wave PAW DFT, with one adsorbate in a periodic slab's cell. A learned potential proposed the poses, r²SCAN+rVV10 relaxed the best, and the other functionals took its lowest structure, which they relaxed again on metals and left as it was elsewhere, so another form may be lower in them. Each value is for the lowest structure found in which the adsorbate stays whole, counted from the clean slab and the free adsorbate, and is negative for binding. A member that reacted in every start, or in effect in its lowest structure, is missing. Reactions weren't searched for and no barrier was calculated, so a member with no remark on a lower product may be only metastable too. Members can also differ in their cell, as each one's coverage shows, and unlike surfaces in their slab's thickness and in how fully they're ended."], "members": [{"member": "Co(CO)3(NO)", "note": "0.8 per nm²; no bond to the surface; its class is unchecked against measurements", "r²SCAN+rVV10": -0.34, "rev-vdW-DF2": -0.28, "RPBE-D3": -0.3, "HSE06-D3": -0.43, "ωB97M-V": -0.4}, {"member": "CoCp(CO)2", "note": "0.8 per nm²; no bond to the surface; its class is unchecked against measurements", "r²SCAN+rVV10": -0.44, "rev-vdW-DF2": -0.39, "RPBE-D3": -0.39, "HSE06-D3": -0.52, "ωB97M-V": -0.51}, {"member": "CoCp2", "note": "0.8 per nm²; no bond to the surface; its class is unchecked against measurements; its own record has a doubt", "r²SCAN+rVV10": -0.51, "rev-vdW-DF2": -0.51, "RPBE-D3": -0.5, "HSE06-D3": -0.61}], "agreement": {"margin": 0.05, "all methods": {"on_each_member's_sign": {"agree": 3, "disagree": 0}, "on_each_pair's_order": {"agree": 3, "disagree": 0}}, "rev-vdW-DF2 against r²SCAN+rVV10": {"on_each_member's_sign": {"agree": 3, "disagree": 0}, "on_each_pair's_order": {"agree": 3, "disagree": 0}, "mean_difference": 0.0367, "mean_absolute_difference_as_percent_of_the_mean_size": 8.5, "mean_absolute_difference_in_changes_between_members_as_percent_of_their_mean_size": 35.3}, "RPBE-D3 against r²SCAN+rVV10": {"on_each_member's_sign": {"agree": 3, "disagree": 0}, "on_each_pair's_order": {"agree": 3, "disagree": 0}, "mean_difference": 0.0333, "mean_absolute_difference_as_percent_of_the_mean_size": 7.8, "mean_absolute_difference_in_changes_between_members_as_percent_of_their_mean_size": 23.5}, "HSE06-D3 against r²SCAN+rVV10": {"on_each_member's_sign": {"agree": 3, "disagree": 0}, "on_each_pair's_order": {"agree": 3, "disagree": 0}, "mean_difference": -0.09, "mean_absolute_difference_as_percent_of_the_mean_size": 20.9, "mean_absolute_difference_in_changes_between_members_as_percent_of_their_mean_size": 11.8}, "ωB97M-V against r²SCAN+rVV10": {"on_each_member's_sign": {"agree": 2, "disagree": 0}, "on_each_pair's_order": {"agree": 1, "disagree": 0}, "mean_difference": -0.065, "mean_absolute_difference_as_percent_of_the_mean_size": 16.7, "mean_absolute_difference_in_changes_between_members_as_percent_of_their_mean_size": 10.0}}}]}